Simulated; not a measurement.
{"reaction": "ScHCl2 + BH3 → ScH2Cl + BH2Cl", "what": "Exchange of ligands in the gas: Cl on Sc changes places with H on the B of BH3.", "about": "One reaction of two uncharged molecules in the gas. The first is a precursor for atomic layer or chemical vapour deposition, a fragment of one or the product of its earlier exchanges, and the other a co-reactant, etchant, by-product or radical that it may meet. Such reactions run where doses overlap, and are only analogues of those on a surface. The reaction was listed by rule, so the same pair may react faster in another way, and its molecules may never have been made. Each is taken as a monomer, though some, such as BH3 and many of Al's, dimerise. Formulas show which atoms are joined, and no multiple bonds.", "method": {"program": "PySCF 2.15.1, in Gaussian basis sets with density fitting. Elements beyond Kr have scalar-relativistic core potentials, and lighter ones no relativity.", "search": "The learned potential OrbMol-v2 searched each molecule's shapes, conformers and spins. It sought the path from random guesses with the bonds half made, and by drawing the free molecules together, and followed each saddle down on both sides. Isomers of one complex are taken to interconvert freely.", "structures": "The lowest few forms of each molecule and the lowest path's saddles were relaxed in ωB97X-D3(BJ), in def2-TZVP with def2-SVP on C and H. So were that path's intermediates, and the reactants' complex and the deepest one where the potential binds them by over 34 kJ/mol, in one whole spin. That functional also gave the harmonic vibrations (by finite differences), the dipoles, the Mayer bond orders and the Hirshfeld charges, whose free atoms are spherical, spin-restricted Hartree–Fock ones.", "energies": "Single points on those structures in def2-TZVPD, with no counterpoise correction. ωB97M-V is the main method, and each molecule has the spin that is lowest in it. Open shells are unrestricted, and so is a singlet saddle, pair's complex or molecule with a partly filled d shell, where ωB97X-D3(BJ) finds that lower. Those states were tested for stability only in that functional, from which the others start. The d⁰ molecules of Cr, Ru and Os were tested too, unless a doubt says otherwise, but are taken as open shells only where all four functionals prefer that by 8 kJ/mol or more, since exact exchange favours it. Other singlet molecules are restricted and untested. r²SCAN has no exact exchange, and usually puts barriers too low. Spin–orbit coupling is left out, but for the levels of free O, OH and halogen atoms, which are from separate first-order PBE0 runs in our DFT code.", "CCSD(T)": "On restricted Hartree–Fock orbitals with a frozen core, in def2-TZVPP, plus MP2's change on going to def2-QZVPP. It isn't extrapolated to a complete basis. Transition metals' outer s and p shells, and the d shells of Ga to Br and In to I, are correlated in these valence bases with no counterpoise correction, which overbinds their saddles and complexes (by up to 26 kJ/mol, or 39%, in a few tests in MP2).", "thermal_terms": "Ideal gases at 1 bar, of rigid rotors with unscaled harmonic vibrations, each in one conformer. The entropy of modes under about 100 cm⁻¹ is damped by Grimme's formula. All the methods share these terms.", "rates": "Transition-state theory from the free reactants over each saddle, with Eckart's tunnelling. That is in series with their meeting, as hard spheres 5 Å across, and with the products' parting, by detailed balance with such a meeting (or for a single product, with its falling apart at kT/h). They're forward rates, in the limit of high pressure, with any complex in a steady state. An error of 10 kJ/mol changes one eightfold at 300 °C. The shared entropies' error can be tenfold too, and isn't in the spread."}, "known_errors": ["Against measurements on small molecules, ωB97M-V missed three of our five marks. Its reaction enthalpies are off by 7 kJ/mol on average (8%) in 27 cases with no transition metal, which passed, and by 20 (24%) in 14 with one, which missed. Its 16 rates of abstraction are off threefold on average, which passed. Its 12 other rates are off twentyfold, and their changes between like cases by 106%, which missed. The worst are its only two of transition metals: Ti(NMe2)4 with NH3 is ten million times too slow, for no known reason, and Fe(CO)4 with H2, which changes spin, 20,000 times too fast. Its 20 activation energies are off by 7 kJ/mol (42%), which missed. In that order CCSD(T), which lacks that Ti case, is off by 6%, 16%, elevenfold, eightfold and 21%. Four more cases have no calculated rate. Nearly all the rates are of silanes and germanes, and none is of Mo, W, Ru, Rh or Ir, nor of an exchange between centres, a silylation, an addition to an oxo or a transfer of O.", "In 47 random cases with a rate, most of them small, a separate search from other random starts gave one over ten times higher in 1 (2%), by 300,000 times, and over ten times lower in 2.", "DFT refines only the potential's lowest saddle for a stage, unless that fails. "], "molecules": {"ScHCl2": {"spin": "singlet", "reacting_bonds": ["Sc–Cl 2.28 Å, order 1.05"], "charges_e": ["Sc +0.71"], "dipole_D": 0.46, "symmetry_number": 2}, "BH3": {"spin": "singlet", "reacting_bonds": ["B–H 1.20 Å, order 0.98"], "charges_e": ["B +0.18"], "dipole_D": 0.0, "symmetry_number": 6}, "ScH2Cl": {"spin": "singlet", "reacting_bonds": ["Sc–H 1.81 Å, order 0.96"], "charges_e": ["Sc +0.72"], "dipole_D": 0.85, "symmetry_number": 2}, "BH2Cl": {"spin": "singlet", "reacting_bonds": ["B–Cl 1.74 Å, order 1.32"], "charges_e": ["B +0.17"], "dipole_D": 0.64, "symmetry_number": 2}}, "reaction_enthalpy_at_298_K_kJ_mol": {"ωB97M-V": 124.0, "PW6B95-D3(BJ)": 127.6, "PBE0-D3(BJ)": 126.1, "r²SCAN-D4": 132.0, "CCSD(T)": 133.9, "range": "9.9 kJ/mol, 8% of their mean size", "signs": "agree"}, "of_which_zero_point_kJ_mol": -4.3, "reaction_entropy_at_298_K_J_mol_K": 11.5, "ωB97M-V_reaction_free_energy_at_1_bar_kJ_mol": {"100 °C": 119.5, "200 °C": 118.1, "300 °C": 116.6, "400 °C": 115.0}, "paths": [{"whole_spin": "singlet", "tries": 64, "path": "The lowest found. A lower one may exist.", "stages": [{"no_barrier": "On the potential the free reactants can fall together into the products' complex with no barrier. ωB97X-D3(BJ) single points at 25 places on that approach, from +0 to -135 kJ/mol over those molecules in their lowest spins, show none over 4 kJ/mol, though one between two of them wouldn't show, and that functional and basis tend to bind more than ωB97M-V does."}], "lowest_complexes_found": [{"what": "the reactants' complex", "enthalpy_over_the_free_reactants_at_298_K_kJ_mol": {"ωB97M-V": -230.6, "PW6B95-D3(BJ)": -247.3, "PBE0-D3(BJ)": -253.3, "r²SCAN-D4": -254.1, "range": "23.5 kJ/mol, 10% of their mean size", "signs": "agree"}, "entropy_at_298_K_J_mol_K": -133.2, "parting": ["Sc–Cl 2.27 Å, order 1.11", "B–H 1.25 Å, order 0.71"], "forming": ["Sc–H 2.08 Å, order 0.26", "B–Cl 3.92 Å, order 0.00"], "other_bonds_between_the_two": ["Sc–B 2.24 Å, order 0.59", "Sc–H 2.10 Å, order 0.24", "H–B 1.26 Å, order 0.67"], "charge_on_the_first_reactants_atoms_e": 0.18}]}], "rates": {"no_saddle": "The methods enter only by the reaction's free energy, so their agreement says nothing of the rate's error.", "°C": [100, 200, 300, 400], "log10_rate_constant_cm3_per_molecule_and_s": {"ωB97M-V": [-26.1, -22.4, -19.9, -18.2], "PW6B95-D3(BJ)": [-26.6, -22.8, -20.3, -18.5], "PBE0-D3(BJ)": [-26.4, -22.6, -20.1, -18.4], "r²SCAN-D4": [-27.2, -23.3, -20.7, -18.8], "CCSD(T)": [-27.5, -23.5, -20.8, -19.0], "range": [1.4, 1.1, 0.9, 0.8]}, "ωB97M-V_log10_chance_per_collision": [-16.9, -13.2, -10.8, -9.1], "ωB97M-V_limited_at_300_°C_by": "the products' parting, so this is only a ceiling, and the need to line up can make the real rate far lower"}, "doubts": ["Some of these results are doubtful; see the notes after them."], "notes_on_the_results": {"doubts": ["At 100 °C and 1 bar a complex's free energy in ωB97M-V is 180 kJ/mol under both the free reactants' and the products'. So once collisions have cooled it the pair can be held there, and the products may come far more slowly than this rate, which counts only free reactants."]}, "run_times": ["search over shapes, conformers and spins, with the learned potential OrbMol-v2, 4 runs (4 atoms): 12 to 17 s each on 4 vCPUs (AMD EPYC).", "ωB97X-D3(BJ) relaxations and vibrations, and single points in four functionals, in PySCF, 4 runs (4 atoms): 14 to 90 s each on 4 vCPUs (AMD EPYC).", "search for a reaction's path, with the learned potential OrbMol-v2 (8 atoms): 107 s on 16 vCPUs (AMD EPYC).", "ωB97X-D3(BJ) single points along a path, in PySCF (8 atoms): 122 s on 8 vCPUs (AMD EPYC).", "ωB97X-D3(BJ) relaxation of a complex, its vibrations, and single points in four functionals, in PySCF (8 atoms): 203 s on 8 vCPUs (AMD EPYC).", "CCSD(T) in a triple-zeta basis, and MP2 in that and a quadruple-zeta one, in PySCF, 4 runs (4 atoms): 5 to 147 s each on 4 vCPUs (AMD EPYC)."]}